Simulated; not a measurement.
{"formula": "La2ScSbO7", "space_group": "Imma", "property": "phonon spectrum", "method": {"name": "harmonic phonons by finite displacements in r²SCAN", "program": "The DFT code for the forces and phonopy 4.13 for the interpolation, with our own scripts for the force constants and sums", "known_error": "In our tests of r²SCAN on insulators without moments, the highest optical frequency at Γ, without any longitudinal shift, was typically 1.3% from the measured one (91 crystals) and the entropy at 298 K 1.2% (62), with nine in ten within about 6 and 4%, but one soft polar mode was 30% too low."}, "notes": ["The force constants are from frozen waves at 5 distinct wavevectors, on a superlattice that is at least 15 Å across.", "The LO–TO splitting is from Born charges and ε∞ found by perturbation theory with r²SCAN.", "The sums over the modes are given whether or not the crystal survives to each temperature, and leave out anharmonicity and thermal expansion.", "An instability between the calculated wavevectors could be missed, as could a weak one to a uniform strain.", "The Debye temperature is that of a Debye spectrum with the same mean frequency, and can lie far from the usual one, which rests on the sound waves.", "The dispersion's lines are in the reciprocal axes of the conventional cell, and run from Γ up to the wave that doubles the primitive cell. A point with * is interpolated, which is least sure for the lowest branches, and can make a real mode imaginary. At ζ = 0 the longitudinal modes have their shift for that direction.", "Wavevectors q are in the reciprocal axes of the conventional cell.", "The values leave out spin–orbit coupling.", "The remaining notes are on the crystal's structure and ground state.", "The gap in r²SCAN is typically 20 to 30% too narrow, by our tests."], "structure": {"cell": {"a": 7.535, "b": 7.59, "c": 10.664}, "sites": [["La", "4a", 0, 0, 0], ["La", "4c", 0.25, 0.25, 0.25], ["Sc", "4d", 0.25, 0.25, 0.75], ["Sb", "4b", 0, 0, 0.5], ["O", "4e", 0, 0.25, 0.1277], ["O", "4e", 0, 0.25, 0.4323], ["O", "4e", 0, 0.25, 0.8407], ["O", "16j", 0.1926, 0.0371, 0.6239]], "relaxed_in": "r²SCAN", "starting_structure": "a guess, made by putting other elements into another crystal's structure, and relaxing or resizing it with learned potentials"}, "values": {"has_imaginary_modes": false, "highest_frequency_cm-1": 740, "optical_frequencies_at_gamma_cm-1": [55, 63, 64, 95, 104, 111, 114, 117, 138, 144, 146, 164, 165, 184, 196, 216, 221, 223, 226, 236, 239, 248, 256, 275, 276, 280, 290, 291, 294, 294, 312, 315, 320, 323, 327, 345, 361, 362, 369, 383, 384, 390, 391, 402, 405, 413, 435, 447, 469, 482, 501, 524, 536, 541, 559, 580, 590, 609, 636, 671, 671, 706, 732], "frequencies_at_zone_boundary_cm-1": {"q = (1/2, 0, 1/2)": [57, 68, 71, 78, 80, 103, 108, 122, 125, 133, 137, 141, 158, 158, 173, 178, 179, 182, 209, 219, 227, 227, 228, 239, 253, 259, 266, 270, 271, 286, 287, 301, 308, 318, 322, 324, 336, 337, 341, 350, 360, 378, 381, 384, 389, 401, 405, 409, 411, 417, 488, 496, 504, 521, 531, 536, 546, 574, 574, 596, 633, 635, 670, 702, 716, 735], "q = (0, 0, 1)": [62, 76, 89, 91, 94, 102, 114, 116, 134, 138, 139, 143, 152, 167, 175, 180, 187, 204, 209, 210, 213, 217, 220, 241, 245, 246, 248, 258, 265, 296, 297, 301, 310, 320, 334, 340, 341, 342, 347, 357, 360, 369, 370, 374, 379, 393, 402, 407, 410, 429, 466, 492, 509, 532, 535, 536, 546, 566, 566, 584, 618, 669, 690, 695, 703, 740], "q = (0, 1/2, 1/2)": [65, 70, 71, 78, 83, 107, 108, 122, 129, 137, 138, 139, 162, 167, 168, 171, 175, 195, 203, 215, 218, 228, 232, 235, 241, 241, 248, 273, 276, 291, 298, 298, 302, 308, 324, 334, 344, 349, 356, 361, 367, 372, 377, 379, 388, 396, 401, 401, 421, 424, 469, 483, 509, 518, 531, 539, 555, 564, 581, 612, 630, 630, 658, 686, 728, 736], "q = (1/2, 1/2, 0)": [72, 72, 85, 85, 94, 94, 117, 117, 134, 134, 138, 138, 167, 167, 178, 178, 189, 189, 209, 209, 217, 217, 236, 236, 250, 250, 267, 267, 269, 269, 294, 294, 308, 308, 335, 335, 343, 343, 356, 356, 364, 364, 377, 377, 389, 389, 407, 407, 413, 413, 489, 489, 514, 514, 540, 540, 547, 547, 602, 602, 628, 628, 680, 680, 730, 730]}, "dispersion_cm-1": {"(ζ, 0, 0)": {"ζ = 0": [0, 0, 0, 55, 63, 64, 95, 104, 111, 117, 120, 138, 146, 153, 164, 165, 190, 196, 216, 221, 223, 226, 239, 248, 256, 258, 275, 280, 281, 290, 293, 294, 295, 312, 315, 320, 323, 327, 345, 361, 369, 383, 384, 390, 391, 402, 405, 413, 435, 442, 469, 482, 501, 524, 529, 536, 541, 559, 580, 590, 636, 671, 671, 687, 706, 732], "ζ = 1/2*": [58, 68, 75, 79, 85, 98, 114, 119, 124, 132, 137, 141, 146, 158, 161, 177, 184, 190, 209, 222, 230, 232, 237, 240, 249, 251, 260, 270, 275, 289, 292, 301, 307, 315, 317, 320, 337, 338, 345, 351, 371, 377, 381, 382, 386, 398, 404, 410, 413, 419, 477, 503, 513, 530, 531, 534, 548, 560, 562, 582, 633, 669, 679, 686, 712, 735], "ζ = 1": [62, 76, 89, 91, 94, 102, 114, 116, 134, 138, 139, 143, 152, 167, 175, 180, 187, 204, 209, 210, 213, 217, 220, 241, 245, 246, 248, 258, 265, 296, 297, 301, 310, 320, 334, 340, 341, 342, 347, 357, 360, 369, 370, 374, 379, 393, 402, 407, 410, 429, 466, 492, 509, 532, 535, 536, 546, 566, 566, 584, 618, 669, 690, 695, 703, 740]}, "(0, ζ, 0)": {"ζ = 0": [0, 0, 0, 56, 63, 64, 95, 104, 114, 117, 118, 138, 144, 154, 164, 165, 184, 196, 216, 221, 226, 236, 238, 239, 248, 256, 275, 276, 281, 290, 291, 293, 294, 312, 315, 323, 327, 340, 361, 362, 364, 383, 384, 390, 391, 402, 405, 413, 435, 447, 469, 482, 501, 524, 530, 536, 541, 559, 580, 609, 635, 636, 671, 696, 706, 732], "ζ = 1/2*": [69, 72, 77, 78, 89, 96, 110, 126, 127, 136, 142, 145, 157, 158, 167, 175, 176, 187, 208, 213, 222, 224, 228, 231, 237, 248, 259, 269, 282, 286, 293, 297, 305, 317, 320, 321, 353, 357, 358, 361, 363, 367, 375, 379, 386, 395, 397, 404, 423, 428, 471, 481, 513, 522, 532, 542, 542, 557, 608, 613, 614, 626, 661, 687, 726, 737], "ζ = 1": [62, 76, 89, 91, 94, 102, 114, 116, 134, 138, 139, 143, 152, 167, 175, 180, 187, 204, 209, 210, 213, 217, 220, 241, 245, 246, 248, 258, 265, 296, 297, 301, 310, 320, 334, 340, 341, 342, 347, 357, 360, 369, 370, 374, 379, 393, 402, 407, 410, 429, 466, 492, 509, 532, 535, 536, 546, 566, 566, 584, 618, 669, 690, 695, 703, 740]}, "(0, 0, ζ)": {"ζ = 0": [0, 0, 0, 55, 63, 64, 98, 104, 111, 114, 122, 144, 146, 152, 164, 165, 184, 196, 216, 221, 223, 226, 236, 248, 251, 267, 275, 276, 280, 290, 291, 293, 294, 315, 320, 323, 327, 332, 345, 362, 369, 383, 384, 390, 391, 402, 402, 405, 435, 447, 469, 482, 501, 501, 524, 536, 541, 559, 590, 609, 636, 671, 671, 680, 706, 732], "ζ = 1/2*": [48, 55, 66, 73, 74, 98, 100, 117, 122, 126, 136, 143, 146, 162, 166, 167, 172, 202, 205, 214, 215, 225, 237, 240, 256, 259, 261, 271, 272, 289, 294, 301, 310, 310, 319, 326, 332, 337, 353, 358, 362, 374, 377, 386, 387, 399, 399, 410, 419, 432, 469, 488, 498, 523, 536, 537, 551, 561, 572, 589, 628, 670, 681, 691, 704, 736], "ζ = 1": [62, 76, 89, 91, 94, 102, 114, 116, 134, 138, 139, 143, 152, 167, 175, 180, 187, 204, 209, 210, 213, 217, 220, 241, 245, 246, 248, 258, 265, 296, 297, 301, 310, 320, 334, 340, 341, 342, 347, 357, 360, 369, 370, 374, 379, 393, 402, 407, 410, 429, 466, 492, 509, 532, 535, 536, 546, 566, 566, 584, 618, 669, 690, 695, 703, 740]}}, "density_of_states": {"bin_width_cm-1": 40, "percent_of_modes": [0, 5, 6, 9, 7, 9, 8, 8, 8, 10, 6, 1, 4, 6, 3, 3, 2, 3, 2]}, "mean_frequency_cm-1": 331, "mean_frequency_by_element_cm-1": {"La": 135, "Sc": 269, "Sb": 240, "O": 408}, "debye_temperature_of_the_mean_frequency_K": 634, "widest_gap_cm-1": 19, "branch_groups": [{"branches": 50, "range_cm-1": [0, 447], "kinetic_energy_percent": {"O": 54, "La": 24, "Sc": 11, "Sb": 11}}, {"branches": 16, "range_cm-1": [466, 740], "kinetic_energy_percent": {"O": 95}}], "zero_point_energy_meV_per_atom": 61.5, "vibrational_free_energy_meV_per_atom": {"50 K": 61, "100 K": 60, "200 K": 50, "298 K": 33, "600 K": -58, "1000 K": -234}, "vibrational_entropy_J_per_K_mol_atoms": {"50 K": 1.4, "100 K": 5.1, "200 K": 13.5, "298 K": 20.6, "600 K": 35.9, "1000 K": 48.1}, "isochoric_heat_capacity_J_per_K_mol_atoms": {"50 K": 3.0, "100 K": 8.3, "200 K": 16.0, "298 K": 19.8, "600 K": 23.4, "1000 K": 24.4}, "isochoric_specific_heat_at_298_K_J_per_g_K": 0.39, "mean_on_site_force_constant_N_per_m": {"La": 202, "Sc": 217, "Sb": 553, "O": 181}, "rms_displacement_along_one_axis_at_298_K_Å": {"La": 0.075, "Sc": 0.065, "Sb": 0.052, "O": 0.078}, "rms_displacement_along_one_axis_at_0_K_Å": {"La": 0.034, "Sc": 0.04, "Sb": 0.028, "O": 0.056}, "rms_displacement_by_axis_at_298_K_Å": {"La": {"a": 0.074, "b": 0.075, "c": 0.076}, "Sc": {"a": 0.067, "b": 0.064, "c": 0.063}, "Sb": {"a": 0.052, "b": 0.051, "c": 0.052}, "O": {"a": 0.078, "b": 0.077, "c": 0.078}}}, "ground_state": {"method": "r²SCAN", "program": "dft", "energy_above_hull_meV_per_atom": 0, "magnetic_order": "none"}, "notes_on_the_results": {"notes": ["The optical frequencies at Γ are without the shift of the longitudinal modes, which takes none above the highest.", "The zone's boundary is listed only where a wave doubles the cell. The softest mode there has 99% of its kinetic energy on La. La moves furthest."]}, "run_times": {"this_property": ["r²SCAN single point (22 atoms, 4×4×4 k-mesh): 28 s on 4 vCPUs (AMD EPYC).", "r²SCAN single point, 93 runs: from 13 s (22 atoms, 4×4×4 k-mesh) to 36 s (44 atoms, 32 k-points) on 16 vCPUs (AMD EPYC), summing to 39 min.", "r²SCAN DFPT permittivity and Born charges with their ground state (22 atoms, 3×3×3 k-mesh, further k-points of its own for the field's response): 16 s on 16 vCPUs (AMD EPYC).", "phonopy, phonon spectrum and thermal properties from given force constants (22 atoms): 6 s on 4 vCPUs (AMD EPYC).", "phonopy, phonon density of states from given force constants (22 atoms): 3 s on 4 vCPUs (AMD EPYC).", "phonopy, phonon dispersion from given force constants (22 atoms): 2 s on 4 vCPUs (AMD EPYC).", "Together these used 11 vCPU-hours."]}}